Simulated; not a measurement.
{"film": "amorphous Ga–Zn oxide (Ga:Zn = 1:5)", "defect": "an oxygen vacancy", "series": "Oxygen vacancies in amorphous Ga–Zn oxide (Ga:Zn = 1:5), from site to site", "method": "Plane-wave PAW DFT in our DFT code, at the one k-point (¼, ¼, ¼) and at the film's own fixed lattice. r²SCAN found the structures, with the middle of a smooth cutoff at 330 eV in the searches and then at 540 eV. HSE06, DD-PBE0 and HISS are single points at those structures, at 510 eV. DD-PBE0 has 1/ε∞ = 0.288 of exact exchange, by the film's calculated ε∞, and HISS is a double range-separated hybrid. An even number of electrons was relaxed without spin, and then tested for a lower magnetic state in r²SCAN, but in the hybrids only at saddles with a narrow gap. \"HSE06, relaxed\" is no single point, but has each structure converged again in HSE06. At each charge DFT relaxed starting structures about the site, and for a full shell that stayed there a learned potential proposed more. The lowest form at the site was taken, which needn't be the lowest in the cell. Where hops were searched, it then settled, step by step, into any lower minimum that it reaches with its electrons kept, either over less than 0.2 eV or, if that minimum is no hop away, by a way no higher than its lowest hop. Values are for the settled form unless they say otherwise. A vacancy lies at that O site of the perfect film which is left over when all O are matched to those by the least movement, so it can move while trapped electrons stay on some of the same metals. An ionised one often settles at another site, and its main level then includes that move. Annealing, which wasn't done, would let an ionised one find lower sites and the glass close up further about it, and so raise its levels. A hop moves an O or H by over 1.5 Å to another site, or changes what an H is bonded to. It keeps any trapped electrons at every minimum and saddle on its way, and in r²SCAN has a barrier back of at least 0.15 eV. Its barrier is r²SCAN's highest saddle over the start, with no zero-point energy or correction for images. Where it has several, those within 0.1 eV of that one were tested too, and some lower ones, as where its prefactor is large. Its rate adds the waiting time over any of them that lengthens the wait by a quarter or more in some method. An untested one may still be the slowest. A rate is along that one way, and counts no time in any minimum but the start. A hop's end may fall further. A single hop may be undone, so these aren't the activation energies of diffusion. Climbing-image nudged elastic bands (NEBs) ran towards the likeliest neighbouring minima. A saddle was sought at each hump, and any that converged was relaxed down both sides, until saddles, or NEBs with no hump, joined the two ends, or a few rounds had run. The lowest hops found are given, with each sort of end in turn. Rates are from harmonic transition-state theory with quantum modes and no thermal expansion, times Skodje and Truhlar's tunnelling factor for a parabolic barrier. A prefactor is one saddle's rate divided by exp(−barrier/kT), so it includes the zero-point energy, which the barrier leaves out. Every method's rate has r²SCAN's prefactor, in which any other mode within 15 cm⁻¹ of zero counts as 15. The modes are the whole cell's, at the lower cutoff. Structures and charges are r²SCAN's. In, Ga and Zn count as bonded to O within 2.65, 2.35 and 2.5 Å, and to H within 2.45, 2.2 and 2.25. A bond to O is broken or made if it passes that by 0.15 Å on both sides. Coordinates are in Å from the O, the vacant site, the H or the middle of two H.", "film's_making": "The film is modelled by 7 cubic, periodic and stoichiometric cells of 150 atoms, with no surface and no hydrogen of their own. A learned potential cooled each from a melt, at 30 K/ps from 1,900 to 700 K, at no pressure. Most compositions were cooled more slowly, but those like this one then tend to crystallise. 1 more of this film's cells was dropped for beginning to crystallise. r²SCAN relaxed the cells to zero pressure, though a cube keeps a shear stress of about 1 GPa, and aged them: it put a vacancy (neutral, and +2) or a proton at each O, or a hydride beside each metal atom, relaxed, undid that and relaxed again, and kept any form that was over 0.04 eV lower with no O–O or metal–metal bond. A wider search can still find lower ones. A sputtered or ALD film isn't made so, and its structure may differ.", "known_errors": "At 34 sites r²SCAN's search was repeated with twice the effort and another seed. Of their 50 lowest barriers, 37 stayed within 0.05 eV. The rest moved by a median of 24%, and three several-fold, mostly as the defect began in another form. At the full cutoff and with opposite finite differences, 12 hops' r²SCAN prefactors moved by 0.08 of a decade (root mean square; 20%), but the harmonic approximation itself wasn't tested. Converged again in cells eight times as large, in r²SCAN at the lower cutoff, 61 barriers moved by 0.10 eV (root mean square; 12% of their mean), and most where the defect rearranges the film widely. Nine more had saddles whose filled level lay over r²SCAN's conduction edge or within 0.3 eV of it, and at least four of those ionised. Even with their electrons kept at the defect, the nine fell by 25% on average (17% in HSE06 at those structures), and two by over 75%. At the same structures, 31 r²SCAN barriers differed in VASP by 0.05 eV (root mean square; 6%). Against the RPA at the same structures, 36 barriers of defects with H were on average 12% lower in r²SCAN, and 7 to 8% in HSE06 and DD-PBE0, while HISS's scattered by 12%. For 24 of bare vacancies, the root mean square difference was 5% in HSE06 and DD-PBE0, 10% in r²SCAN and 14% in HISS. ", "lab_check": "We found no measured barrier or rate that is known to be this defect's, so these values are unchecked. Models of films' anneals and transistors' drift that were built on like calculations have missed their tests against measurements.", "cell": {"atoms": "Ga12 Zn60 O78", "side_Å": 12.43, "film's_density_g/cm³": 5.27}, "site": "cell 2, site 108 (Zn4), an O that was chosen at random, apart from its cell's others", "charges": [{"charge": "+2", "start": {"vacant_O_site_in_the_perfect_film": {"its_metals_(and_how_many_O_each_has)": "Zn at 1.82 Å (3 O), Zn at 2.05 Å (4 O), Zn at 2.12 Å (4 O), Zn at 2.18 Å (4 O)", "Bader_charge_e": -1.25, "electron's_potential_energy_over_the_mean_at_O_eV": -0.17}}, "search": "13 relaxations at neighbouring places, 30 NEBs and 30 saddles", "hops": [{"hop": "the vacancy moves", "saddles_on_the_way": 3, "at_the_highest": "a rearrangement on the way", "film's_change": {"furthest_move": "O by 2.90 Å", "move_over_0.5_Å": "9 O and 7 Zn", "bonds_broken": "14 Zn–O", "bonds_made": "9 Zn–O"}, "saddle": {"its_unstable_mode_moves_most": "Zn", "moving_O's_metals": "Zn at 1.87 Å (3 O), Zn at 1.97 Å (4 O), Zn at 1.98 Å (4 O), Zn at 2.44 Å (4 O)", "atoms_within_3.5_Å_of_the_moving_O_xyz": "O 0.00 0.00 0.00; Zn -0.29 1.26 1.35; Zn -1.01 -1.52 -0.75; Zn 1.57 -0.81 0.89; Zn 0.38 2.15 -1.09; Zn 1.78 -0.56 -2.04; O -2.33 -1.64 0.75; O 0.85 2.77 0.80; O 1.91 1.34 -1.91; O 0.84 -1.58 2.57; Zn -1.13 -1.82 2.32; O 2.89 0.56 1.22; O 2.65 -1.67 -0.59; O -1.44 2.38 -1.62; O -2.15 -1.09 -2.23; O -0.18 -3.26 -0.98", "imaginary_wavenumber_cm⁻¹": 62}, "end": {"metals_about_the_emptied_site": "Zn4"}, "end_over_the_start_eV": {"r²SCAN": 0.47, "HSE06": 0.39, "DD-PBE0": 0.41, "HISS": 0.41, "HSE06, relaxed": 0.39}, "barrier_eV": {"r²SCAN": 1.24, "HSE06": 1.25, "DD-PBE0": 1.28, "HISS": 1.33, "HSE06, relaxed": 1.25}, "barrier's_range_across_methods": {"eV": 0.09, "percent_of_their_mean": 7}, "zero-point_change_eV": -0.03, "other_saddles_that_slow_it": [{"over_r²SCAN's_highest_eV": {"r²SCAN": 0.0, "HSE06": 0.0, "DD-PBE0": 0.0, "HISS": -0.01}, "imaginary_wavenumber_cm⁻¹": 66, "zero-point_change_eV": -0.03, "prefactor_THz": {"100 °C": 55.0, "250 °C": 55.0, "400 °C": 55.0}}], "rates": {"100 °C": {"prefactor_THz": 170.0, "log10_of_the_rate_per_second": {"r²SCAN": -3.0, "HSE06": -3.3, "DD-PBE0": -3.7, "HISS": -4.2, "HSE06, relaxed": -3.3}, "range_in_decades": 1.2}, "250 °C": {"prefactor_THz": 160.0, "log10_of_the_rate_per_second": {"r²SCAN": 1.7, "HSE06": 1.6, "DD-PBE0": 1.3, "HISS": 0.9, "HSE06, relaxed": 1.5}, "range_in_decades": 0.8}, "400 °C": {"prefactor_THz": 160.0, "log10_of_the_rate_per_second": {"r²SCAN": 4.4, "HSE06": 4.2, "DD-PBE0": 4.0, "HISS": 3.7, "HSE06, relaxed": 4.2}, "range_in_decades": 0.7}}, "notes": ["Its rates count the other saddle given too, while the barrier and the prefactor beside them are those of r²SCAN's highest alone. A height over it is from single points at both saddles, as the search left them, with spin tested only at a narrow gap. Relaxed HSE06 takes HSE06's."]}, {"hop": "the vacancy moves", "saddles_on_the_way": 1, "film's_change": {"furthest_move": "O by 3.29 Å", "move_over_0.5_Å": "5 O and 8 Zn", "bonds_broken": "10 Zn–O", "bonds_made": "7 Zn–O"}, "saddle": {"its_unstable_mode_moves_most": "O", "moving_O's_metals": "Zn at 1.85 Å (3 O), Zn at 1.87 Å (3 O), Zn at 2.49 Å (4 O)", "atoms_within_3.5_Å_of_the_moving_O_xyz": "O 0.00 0.00 0.00; Zn 1.72 0.04 0.68; Zn -1.47 1.14 -0.15; Zn -1.37 -1.57 1.36; O -2.40 -0.88 -0.09; Zn 0.17 0.50 -2.80; Ga -1.70 -1.74 -1.55; O 2.24 -1.85 0.45; O -0.90 2.96 -0.21; O -0.17 -2.72 -1.53; O -1.55 -0.44 -2.93; Zn 0.94 -3.22 -0.06; O -0.30 -3.12 1.48"}, "end": {"metals_about_the_emptied_site": "Zn4"}, "end_over_the_start_eV": {"r²SCAN": -0.27, "HSE06": -0.34, "DD-PBE0": -0.29, "HISS": -0.17, "HSE06, relaxed": -0.34}, "barrier_eV": {"r²SCAN": 1.28, "HSE06": 1.3, "DD-PBE0": 1.35, "HISS": 1.47, "HSE06, relaxed": 1.3}, "barrier's_range_across_methods": {"eV": 0.2, "percent_of_their_mean": 15}, "notes": ["It has no rates, as the start or the saddle has another imaginary mode, or the saddle none."]}, {"hop": "the vacancy moves", "saddles_on_the_way": 2, "film's_change": {"furthest_move": "Zn by 2.50 Å", "move_over_0.5_Å": "2 Zn and 4 O", "bonds_broken": "9 Zn–O", "bonds_made": "5 Zn–O"}, "saddle": {"its_unstable_mode_moves_most": "O", "moving_O's_metals": "Zn at 1.84 Å (3 O), Zn at 1.91 Å (4 O), Zn at 2.07 Å (5 O)", "atoms_within_3.5_Å_of_the_moving_O_xyz": "O 0.00 0.00 0.00; Zn -1.71 0.54 0.43; Zn 0.30 -1.43 -1.22; Zn 1.96 0.29 0.59; Zn 0.99 1.60 -1.78; O 2.30 -1.22 -0.91; O 1.77 2.11 -0.15; Zn -0.63 -1.80 2.08; O -2.99 0.00 -0.94; O 2.08 -0.43 2.38; O -0.98 -1.33 -2.79; O -2.06 -2.42 0.97; O -2.36 1.48 1.92", "imaginary_wavenumber_cm⁻¹": 155}, "end": {"metals_about_the_emptied_site": "Zn4"}, "end_over_the_start_eV": {"r²SCAN": 1.11, "HSE06": 1.11, "DD-PBE0": 1.14, "HISS": 1.17, "HSE06, relaxed": 1.11}, "barrier_eV": {"r²SCAN": 1.55, "HSE06": 1.58, "DD-PBE0": 1.61, "HISS": 1.66, "HSE06, relaxed": 1.58}, "barrier's_range_across_methods": {"eV": 0.1, "percent_of_their_mean": 6}, "zero-point_change_eV": -0.03, "rates": {"100 °C": {"prefactor_THz": 68.0, "log10_of_the_rate_per_second": {"r²SCAN": -7.2, "HSE06": -7.5, "DD-PBE0": -8.0, "HISS": -8.6, "HSE06, relaxed": -7.6}, "range_in_decades": 1.4}, "250 °C": {"prefactor_THz": 70.0, "log10_of_the_rate_per_second": {"r²SCAN": -1.1, "HSE06": -1.4, "DD-PBE0": -1.7, "HISS": -2.1, "HSE06, relaxed": -1.4}, "range_in_decades": 1.0}, "400 °C": {"prefactor_THz": 70.0, "log10_of_the_rate_per_second": {"r²SCAN": 2.2, "HSE06": 2.0, "DD-PBE0": 1.8, "HISS": 1.4, "HSE06, relaxed": 2.0}, "range_in_decades": 0.8}}}]}, {"charge": "0", "start": {"vacant_O_site_in_the_perfect_film": {"its_metals_(and_how_many_O_each_has)": "Zn at 1.82 Å (3 O), Zn at 2.05 Å (4 O), Zn at 2.12 Å (4 O), Zn at 2.18 Å (4 O)", "Bader_charge_e": -1.25, "electron's_potential_energy_over_the_mean_at_O_eV": -0.17}, "trapped_electrons": {"of_the_highest_filled_level": "Zn with 2 O has 14% (and gains 0.58 e), Zn with 3 O has 8% (and gains 0.30 e), Zn with 3 O has 8% (and gains 0.29 e)", "closest_of_those_metals": "Zn–Zn at 2.53 Å, against 2.99 in the perfect film"}}, "search": "14 relaxations at neighbouring places, 42 NEBs and 54 saddles", "ionising": "It can give electrons to the conduction band. In r²SCAN the lowest such way found has its top 0.74 eV over the start. That is only an upper bound, and has no rate, since the band lies well over its true edge at this k-point. That way is lower than any hop that was found at this charge, so in r²SCAN it would probably ionise first.", "hops": [{"hop": "the vacancy moves", "saddles_on_the_way": 2, "film's_change": {"furthest_move": "O by 2.33 Å", "move_over_0.5_Å": "4 O and 5 Zn", "bonds_broken": "7 Zn–O", "bonds_made": "6 Zn–O"}, "saddle": {"its_unstable_mode_moves_most": "O", "moving_O's_metals": "Zn at 1.89 Å (4 O), Zn at 1.91 Å (3 O), Zn at 2.07 Å (3 O)", "atoms_within_3.5_Å_of_the_moving_O_xyz": "O 0.00 0.00 0.00; Zn 1.86 -0.25 -0.24; Zn -1.80 0.55 -0.32; Zn 0.32 -0.23 2.03; O 2.14 0.68 1.60; O -1.49 2.41 -0.52; Zn -1.68 -1.85 1.46; Zn 0.29 2.63 -1.19; O -2.60 -1.29 -0.26; O 1.74 -2.44 0.18; Zn -0.30 -0.01 -3.25; O 2.14 2.42 -0.62", "imaginary_wavenumber_cm⁻¹": 54}, "end": {"trapped_electrons": {"of_the_highest_filled_level": "Zn with 3 O has 15% (and gains 0.33 e), Zn with 3 O has 15% (and gains 0.52 e), Zn with 3 O has 8% (and gains 0.17 e)", "closest_of_those_metals": "Zn–Zn at 2.44 Å, against 3.06 in the perfect film"}, "metals_about_the_emptied_site": "Zn4"}, "end_over_the_start_eV": {"r²SCAN": 1.23, "HSE06": 1.31, "DD-PBE0": 1.37, "HISS": 1.47, "HSE06, relaxed": 1.31}, "barrier_eV": {"r²SCAN": 1.5, "HSE06": 1.56, "DD-PBE0": 1.61, "HISS": 1.75, "HSE06, relaxed": 1.57}, "barrier's_range_across_methods": {"eV": 0.25, "percent_of_their_mean": 16}, "zero-point_change_eV": -0.09, "rates": {"100 °C": {"prefactor_THz": 4300.0, "log10_of_the_rate_per_second": {"r²SCAN": -4.7, "HSE06": -5.4, "DD-PBE0": -6.1, "HISS": -8.0, "HSE06, relaxed": -5.5}, "range_in_decades": 3.4}, "250 °C": {"prefactor_THz": 3400.0, "log10_of_the_rate_per_second": {"r²SCAN": 1.0, "HSE06": 0.5, "DD-PBE0": 0.0, "HISS": -1.4, "HSE06, relaxed": 0.4}, "range_in_decades": 2.4}, "400 °C": {"prefactor_THz": 3100.0, "log10_of_the_rate_per_second": {"r²SCAN": 4.2, "HSE06": 3.8, "DD-PBE0": 3.4, "HISS": 2.4, "HSE06, relaxed": 3.8}, "range_in_decades": 1.9}}, "notes": ["Its prefactor is unusually large, as the modes are much softer at the saddle. The harmonic rate may be too high, or another of its saddles may limit it."]}]}], "note_on_the_runs": "A run of rough relaxations has up to four, with the time of all and the steps of the longest.", "run_times": ["rough r²SCAN relaxations of a search, in our DFT code, 8 runs (149 atoms): 116 to 1,250 s each on 4 vCPUs (AMD EPYC, Intel Xeon).", "rough r²SCAN bands, with their saddles and descents, in our DFT code, 72 runs (149 atoms): 134 to 3,775 s each on 4 vCPUs (AMD EPYC, Intel Xeon).", "r²SCAN saddle search and single point, in our DFT code, 5 runs (149 atoms): 210 to 383 s each on 8 vCPUs (AMD EPYC, Intel Xeon).", "single points in HSE06, DD-PBE0, HISS, with the search for lower states, in our DFT code, 8 runs (149 atoms): 37 to 61 s each on one H100.", "HSE06 saddle search and single point, in our DFT code, 4 runs (149 atoms): 22 to 30 s each on one H100.", "r²SCAN relaxation and single point, in our DFT code, 4 runs (149 atoms): 118 to 488 s each on 8 vCPUs (AMD EPYC, Intel Xeon).", "HSE06 relaxation and single point, in our DFT code, 4 runs (149 atoms): 19 to 28 s each on one H100.", "the whole cell's rough r²SCAN force constants, by finite differences, in our DFT code, 7 runs (149 atoms): 126 to 169 s each on one H100.", "single points in r²SCAN, HSE06, DD-PBE0, HISS, with the search for lower states, in our DFT code, 2 runs (149 atoms): 36 to 46 s each on one H100."]}